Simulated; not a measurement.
{"material": "P4₁32 Mo₃Al₂C(110) on Fm-3m HfO₂(110)", "family": "metals on semiconductors and insulators", "design": {"substrate": "HfO2 Fm-3m", "film": "Mo3Al2C", "fit": 1}, "method": "One abrupt interface between two stoichiometric slabs in vacuum, at 0 K, with the film strained to the substrate. Indices are on the axes of each space group's standard setting. Each crystal was relaxed beforehand in r²SCAN+rVV10 in VASP. The learned potential PET-MAD ranked its faces and endings, and with D3 chose the arrangement, and but for magnetic metals and some other magnets set the film's thinning and inner displacements and each slab's far face, which DFT holds as they are. r²SCAN+rVV10 in our DFT code (PAW, 480 eV, dipole correction) relaxed up to 6 Å on each side of the interface, and the same atoms of each slab alone, for up to three pairs of endings. The values are those of the pair with the highest work of separation less the cost of its two cuts, which is the potential's less what the bare slabs gain in DFT. Band edges are those of the unstrained bulk crystals in HSE06, plus any spin–orbit shift from r²SCAN in VASP, lined up by the atoms' potentials in each slab's middle, and followed to the interface along any field there.", "check_against_measurements": {"summary": "The barriers were compared with published measurements on 249 pairs, whatever face was measured and with a pair's two barriers related by its measured gap, and were 0.45 eV off for electrons and 0.53 for holes (root mean square), with the largest misses on wide gaps. Their differences between two substrates under one metal beat predicting none, though for electrons only narrowly without the gaps of over 5 eV, but those between two metals on one substrate didn't: they were 0.44 eV off against 0.38, though 70% of those measured at 0.2 eV or more had the right sign. The works were compared with those of 62 pairs, mostly from liquid drops on ceramics or glass and then raised by 28% (the median by which the solid metals' calculated surface energies exceed their liquids' measured surface tensions), and were 0.76 J/m² too high on average, most of all on nitrides, SiC and diamond, and their differences were worse than predicting none (1.04 against 0.54 J/m²). The dipole is unchecked. Where two metals' barriers were calculated to differ by 0.65 eV or more, the measured difference was typically a third of that, so a ranking of metals is the calculation's, and may not hold in real contacts. The 25 electron barriers that were calculated at 0.6 eV or less, with 1.5 eV or more for holes, were 0.5 eV too low on average. About a fifth of the library was added after this comparison: most of its magnets, ordered alloys and semimetals, every crystal of over 24 atoms, and those with Pr, Nd or a noble gas. Eleven electron barriers with those metals, seven of them Cr's, were then 0.77 eV off, or 0.43 without Cr on BN, which was 2.2 eV too low. Three more were stopped unfinished.", "properties": {"electron barrier": {"bar": "missed, with an error in a change of substrate of 0.63 eV, against a bar of 0.40 and 1.31 for predicting no change", "least_change_taken_as_resolved": "0.65 eV"}, "hole barrier": {"bar": "missed, with an error in a change of substrate of 0.80 eV, against a bar of 0.40 and 1.71 for predicting no change", "least_change_taken_as_resolved": "0.8 eV"}}, "failed": {"a barrier's change between two metals on one substrate": "an error of 0.44 eV, against a bar of 0.40 and 0.38 for predicting no change", "work of separation": "an error in a change of 1.04 J/m², against a bar of 0.45 and 0.54 for predicting no change"}}, "known_limit": "Against measurements of liquid metals on crystals with a gap, this method's works of separation did worse than predicting no change. They are those of ideal, clean faces, and can be many times the measured ones, above all on diamond, SiC and nitrides. Our DFT code often warns that a k-mesh, which is shifted off Γ, lacks the crystal's symmetry. For 107 bulk crystals with that warning, the HSE06 gaps were within 0.1 eV of VASP's. Its effect on the slabs is untested.", "warnings": ["Nothing tests how far the two crystals would react in time, or whether this interface could be grown. Other faces, endings or oxygen contents can give very different values."], "caution": "Some of these results are doubtful; see the notes after them.", "substrate": {"formula": "HfO2", "space_group": "Fm-3m", "lattice_lengths_A": [5.038, 5.038, 5.038], "face": "(110)", "cells_in_the_ending": 1, "outer_planes_before_relaxing": "HfO₂, HfO₂ at 1.8 Å", "on_the_relaxed_bare_face": "each element's outermost atom lies at a depth of 0.0 Å for O and 0.3 Å for Hf", "hse06_gap_eV": 5.43, "r2scan_rvv10_gap_without_spin_orbit_coupling_eV": 4.29, "spin_orbit_coupling_included": true, "bare_ionisation_energy_eV": 6.61, "bare_electron_affinity_eV": 1.18}, "film": {"formula": "Mo3Al2C", "space_group": "P4_132", "lattice_lengths_A": [6.846, 6.846, 6.846], "face": "(110)", "cells_in_the_ending": 1, "outer_planes_before_relaxing": "Al₂C, Mo₂ at 0.4 Å, Mo at 0.7 Å, Mo₂C₂ at 1.2 Å", "on_the_relaxed_bare_face": "each element's outermost atom lies at a depth of 0.0 Å for Al, 0.3 Å for C and 0.6 Å for Mo", "note": "The lattice lengths are the unstrained crystal's, and the bare levels the strained film's.", "bare_work_function_eV": 4.46}, "fit": "1 cell of Mo₃Al₂C(110) on 4 of HfO₂(110), with [001] along [1-10], in 71.8 Å² and 204 atoms; the film is strained by +4.1% and +4.1% in the plane and −2.8% along its normal", "values": {"electron_barrier_eV": 1.32, "hole_barrier_eV": 4.11, "work_of_separation_J_per_m2": 2.17, "shortest_distance_across_A": 1.75, "interface_dipole_eV": 1.96}, "standard_errors": {}, "definitions": {"electron_barrier_eV": "The substrate's conduction edge less the Fermi level.", "hole_barrier_eV": "The Fermi level less the substrate's valence edge.", "work_of_separation_J_per_m2": "The energy to part the interface into two relaxed slabs, with the film still strained.", "shortest_distance_across_A": "The shortest distance between an atom of the substrate and one of the film.", "interface_dipole_eV": "How far joining raises the film's levels against the substrate's, from where a common vacuum level puts them."}, "search": ["the learned potential PET-MAD, with D3's dispersion, relaxed 30 placings of 3 pairs of endings, and has a work of separation of 2.43 J/m² for this one", "HfO₂ ends, before relaxing and in one cell of its face, in HfO₂, HfO₂ at 1.8 Å", "Mo₃Al₂C ends, before relaxing and in one cell of its face, in Al₂C, Mo₂ at 0.4 Å, Mo at 0.7 Å, Mo₂C₂ at 1.2 Å", "Mo₃Al₂C is chiral, and the search may have laid it in either hand"], "other_endings": ["in the same DFT with Mo₃Al₂C ending in Mo₂Al₂, Mo₂Al₂ at 1.0 Å, Al₂C at 1.8 Å, Mo₂ at 2.1 Å, which ranks 0.26 J/m² behind: electron barrier 1.71 eV, hole barrier 3.73 eV, dipole +1.32 eV and work of separation 1.88 J/m², with a bare work function of 4.20 eV for Mo₃Al₂C and Al–O nearest across (its joined cell's furthest atom, of Al, moved 0.96 Å)", "in the same DFT with Mo₃Al₂C ending in Mo₂Al₂, Al₂C at 0.8 Å, Mo₂ at 1.2 Å, Mo at 1.6 Å, which ranks 0.27 J/m² behind: electron barrier 1.36 eV, hole barrier 4.07 eV, dipole +1.84 eV and work of separation 1.70 J/m², with a bare work function of 4.38 eV for Mo₃Al₂C and Al–O nearest across (its joined cell's furthest atom, of Al, moved 1.79 Å; less sure, for a rearranged joined cell and the start of a reaction or of mixing)"], "bonding": "shortest distance across 1.75 Å (Al–O, the film's atom first); contacts within 1.17 times their covalent radii and 0.7 Å of both atoms' shortest: Al–O 5.6 per nm² at 1.75–1.88 Å, Mo–O 5.6 per nm² at 2.12–2.36 Å, C–Hf 4.2 per nm² at 2.41–2.89 Å, Mo–Hf 2.8 per nm² at 2.80–3.04 Å", "structure": {"cell_A": [[7.125, 0.0, 0.0], [0.0, 10.076, 0.0], [0.0, 0.0, 46.08]], "symbols": "Hf O O Hf O O Hf O O Hf O O Hf O O Hf O O Hf O O Hf O O Hf O O Hf O O Hf O O Hf O O Hf O O Hf O O Hf O O Hf O O Hf O O Hf O O Hf O O Hf O O Hf O O Hf O O Hf O O Hf O O Hf O O Hf O O Hf O O Hf O O Hf O O Hf O O Hf O O Hf O O Hf O O Hf O O Hf O O Hf O O Hf O O Hf O O Hf O O Hf O O Hf O O Hf O O Hf O O Hf O O Al Al Mo Mo Mo Mo Al Al Al Al C Mo Mo Mo Mo Mo C C Mo Mo Mo Al Al C Al Al Mo Mo Mo Mo Al Al Al Al C Mo Mo Mo Mo Mo C C Mo Mo Mo Al Al C Al Al Mo Mo Mo Mo Al Al Al Al C Mo Mo Mo Mo Mo C C Mo Mo Mo Al Al C", "substrate_atoms": 132, "positions_from_the_learned_potential_A": [[3.56, 10.07, 6.82], [1.78, 1.21, 6.56], [1.78, 3.82, 6.56], [1.78, 2.52, 8.21], [3.56, 3.76, 8.39], [0.0, 1.26, 8.39], [7.12, 0.0, 10.24], [1.78, 1.26, 10.17], [1.78, 3.78, 10.17], [1.78, 2.52, 11.95], [0.0, 3.78, 11.95], [3.56, 1.26, 11.95], [0.0, 0.0, 13.73], [1.78, 1.26, 13.73], [1.78, 3.78, 13.73], [1.78, 2.52, 15.51], [0.0, 3.78, 15.51], [0.0, 1.26, 15.51], [0.0, 0.0, 17.3], [1.78, 1.26, 17.3], [1.78, 3.78, 17.3], [1.78, 2.52, 19.08], [0.0, 3.78, 19.08], [0.0, 1.26, 19.08], [7.12, 0.06, 20.8], [1.8, 1.34, 20.88], [1.78, 3.88, 20.83], [1.73, 2.51, 22.59], [0.01, 3.59, 22.54], [7.12, 1.06, 22.69], [0.0, 0.07, 24.55], [1.85, 1.43, 24.51], [1.68, 3.94, 24.29], [3.56, 5.03, 6.82], [1.78, 6.25, 6.56], [1.78, 8.86, 6.56], [1.78, 7.55, 8.21], [3.56, 8.8, 8.39], [0.0, 6.3, 8.39], [7.12, 5.04, 10.24], [1.78, 6.3, 10.17], [1.78, 8.82, 10.17], [1.78, 7.56, 11.95], [0.0, 8.82, 11.95], [3.56, 6.3, 11.95], [0.0, 5.04, 13.73], [1.78, 6.3, 13.73], [1.78, 8.82, 13.73], [1.78, 7.56, 15.51], [0.0, 8.82, 15.51], [0.0, 6.3, 15.51], [0.0, 5.04, 17.3], [1.78, 6.3, 17.3], [1.78, 8.82, 17.3], [1.78, 7.56, 19.08], [0.0, 8.82, 19.08], [0.0, 6.3, 19.08], [7.09, 5.03, 20.81], [1.75, 6.39, 20.88], [1.8, 8.93, 20.98], [1.77, 7.48, 22.59], [0.09, 8.61, 23.06], [7.07, 6.16, 22.68], [6.98, 5.02, 24.39], [1.85, 6.47, 24.43], [1.76, 9.03, 25.25], [0.0, 10.07, 6.82], [5.34, 1.21, 6.56], [5.34, 3.82, 6.56], [5.35, 2.52, 8.21], [0.0, 3.76, 8.39], [3.56, 1.26, 8.39], [3.56, 0.0, 10.24], [5.34, 1.26, 10.17], [5.34, 3.78, 10.17], [5.34, 2.52, 11.95], [3.56, 3.78, 11.95], [7.12, 1.26, 11.95], [3.56, 0.0, 13.73], [5.34, 1.26, 13.73], [5.34, 3.78, 13.73], [5.34, 2.52, 15.51], [3.56, 3.78, 15.51], [3.56, 1.26, 15.51], [3.56, 0.0, 17.3], [5.34, 1.26, 17.3], [5.34, 3.78, 17.3], [5.34, 2.52, 19.08], [3.56, 3.78, 19.08], [3.56, 1.26, 19.08], [3.58, 0.07, 20.79], [5.36, 1.37, 20.85], [5.31, 3.91, 20.87], [5.34, 2.48, 22.71], [3.49, 3.57, 22.61], [3.67, 1.02, 22.71], [3.58, 0.03, 24.54], [5.47, 1.54, 24.62], [5.3, 4.03, 24.08], [0.0, 5.03, 6.82], [5.34, 6.25, 6.56], [5.34, 8.86, 6.56], [5.35, 7.55, 8.21], [0.0, 8.8, 8.39], [3.56, 6.3, 8.39], [3.56, 5.04, 10.24], [5.34, 6.3, 10.17], [5.34, 8.82, 10.17], [5.34, 7.56, 11.95], [3.56, 8.82, 11.95], [7.12, 6.3, 11.95], [3.56, 5.04, 13.73], [5.34, 6.3, 13.73], [5.34, 8.82, 13.73], [5.34, 7.56, 15.51], [3.56, 8.82, 15.51], [3.56, 6.3, 15.51], [3.56, 5.04, 17.3], [5.34, 6.3, 17.3], [5.34, 8.82, 17.3], [5.34, 7.56, 19.08], [3.56, 8.82, 19.08], [3.56, 6.3, 19.08], [3.57, 5.03, 20.79], [5.37, 6.47, 20.9], [5.34, 8.97, 21.12], [5.34, 7.54, 22.76], [3.47, 8.59, 23.11], [3.6, 6.16, 22.59], [3.54, 4.98, 24.28], [5.25, 6.47, 24.6], [5.37, 9.11, 24.82], [1.82, 0.96, 39.52], [1.63, 8.34, 39.38], [3.09, 3.5, 39.1], [0.64, 5.07, 39.06], [6.55, 0.11, 38.44], [4.3, 8.34, 38.43], [5.93, 2.99, 38.58], [4.91, 5.56, 38.61], [4.02, 1.16, 38.0], [6.75, 7.39, 37.99], [1.84, 4.23, 37.66], [1.28, 2.17, 37.25], [2.35, 6.41, 37.46], [2.01, 9.44, 36.97], [3.7, 3.81, 36.7], [0.01, 4.82, 36.67], [0.04, 0.41, 36.6], [3.6, 8.04, 36.57], [5.25, 9.42, 36.15], [4.82, 6.42, 35.82], [5.98, 2.19, 35.83], [0.46, 7.4, 35.48], [3.25, 1.3, 35.46], [5.43, 4.3, 35.48], [2.25, 5.6, 34.83], [1.47, 3.09, 34.78], [3.09, 8.55, 34.57], [0.61, 0.08, 34.62], [6.65, 5.18, 33.93], [4.19, 3.49, 33.94], [5.81, 8.13, 33.74], [5.01, 0.56, 33.74], [4.07, 6.3, 33.12], [6.76, 2.38, 33.12], [1.85, 9.38, 33.06], [1.28, 7.25, 32.71], [2.41, 1.43, 32.71], [1.87, 4.34, 32.36], [3.63, 8.86, 31.92], [0.07, 9.89, 31.92], [0.07, 5.58, 31.92], [3.64, 3.09, 31.92], [5.39, 4.35, 31.49], [4.87, 1.39, 31.2], [5.97, 7.3, 31.16], [0.47, 2.34, 30.75], [3.22, 6.34, 30.77], [5.43, 9.39, 30.72], [2.31, 0.58, 30.03], [1.43, 8.16, 30.06], [3.0, 3.35, 29.96], [0.68, 5.32, 29.98], [6.62, 0.13, 29.13], [4.16, 8.58, 29.19], [5.61, 2.94, 29.1], [5.17, 5.63, 29.14], [3.76, 1.28, 27.86], [6.95, 7.42, 28.14], [1.85, 4.32, 28.5], [1.1, 2.28, 28.14], [2.58, 6.36, 28.23], [1.82, 9.42, 27.52], [3.55, 3.96, 27.29], [0.2, 4.83, 27.31], [0.13, 0.56, 26.99], [3.49, 8.0, 27.12], [5.3, 9.31, 27.02], [4.87, 6.47, 26.67], [5.98, 2.21, 26.62], [1.74, 7.27, 25.98], [1.8, 2.8, 25.72], [5.46, 4.32, 26.8]], "relaxed_positions_A": [[3.56, 10.07, 6.82], [1.78, 1.21, 6.56], [1.78, 3.82, 6.56], [1.78, 2.52, 8.21], [3.56, 3.76, 8.39], [0.0, 1.26, 8.39], [7.12, 0.0, 10.24], [1.78, 1.26, 10.17], [1.78, 3.78, 10.17], [1.78, 2.52, 11.95], [0.0, 3.78, 11.95], [3.56, 1.26, 11.95], [0.0, 0.0, 13.73], [1.78, 1.26, 13.73], [1.78, 3.78, 13.73], [1.78, 2.52, 15.51], [0.0, 3.78, 15.51], [0.0, 1.26, 15.51], [0.0, 0.0, 17.3], [1.78, 1.26, 17.3], [1.78, 3.78, 17.3], [1.78, 2.52, 19.08], [0.0, 3.78, 19.08], [0.0, 1.26, 19.08], [7.12, 0.08, 20.87], [1.79, 1.37, 20.85], [1.84, 3.94, 20.8], [1.74, 2.51, 22.62], [-0.0, 3.38, 22.2], [7.17, 1.0, 22.76], [0.01, 0.14, 24.68], [1.93, 1.5, 24.53], [1.57, 4.01, 24.18], [3.56, 5.03, 6.82], [1.78, 6.25, 6.56], [1.78, 8.86, 6.56], [1.78, 7.55, 8.21], [3.56, 8.8, 8.39], [0.0, 6.3, 8.39], [7.12, 5.04, 10.24], [1.78, 6.3, 10.17], [1.78, 8.82, 10.17], [1.78, 7.56, 11.95], [0.0, 8.82, 11.95], [3.56, 6.3, 11.95], [0.0, 5.04, 13.73], [1.78, 6.3, 13.73], [1.78, 8.82, 13.73], [1.78, 7.56, 15.51], [0.0, 8.82, 15.51], [0.0, 6.3, 15.51], [0.0, 5.04, 17.3], [1.78, 6.3, 17.3], [1.78, 8.82, 17.3], [1.78, 7.56, 19.08], [0.0, 8.82, 19.08], [0.0, 6.3, 19.08], [7.09, 5.0, 20.88], [1.73, 6.45, 20.86], [1.8, 8.95, 20.99], [1.76, 7.47, 22.62], [0.06, 8.59, 23.06], [7.12, 6.1, 22.7], [7.0, 5.21, 24.61], [1.85, 6.52, 24.49], [1.78, 9.08, 25.23], [0.0, 10.07, 6.82], [5.34, 1.21, 6.56], [5.34, 3.82, 6.56], [5.35, 2.52, 8.21], [0.0, 3.76, 8.39], [3.56, 1.26, 8.39], [3.56, 0.0, 10.24], [5.34, 1.26, 10.17], [5.34, 3.78, 10.17], [5.34, 2.52, 11.95], [3.56, 3.78, 11.95], [7.12, 1.26, 11.95], [3.56, 0.0, 13.73], [5.34, 1.26, 13.73], [5.34, 3.78, 13.73], [5.34, 2.52, 15.51], [3.56, 3.78, 15.51], [3.56, 1.26, 15.51], [3.56, 0.0, 17.3], [5.34, 1.26, 17.3], [5.34, 3.78, 17.3], [5.34, 2.52, 19.08], [3.56, 3.78, 19.08], [3.56, 1.26, 19.08], [3.58, 0.08, 20.84], [5.37, 1.41, 20.85], [5.28, 3.97, 20.77], [5.35, 2.49, 22.74], [3.51, 3.55, 22.64], [3.62, 1.02, 22.67], [3.61, 0.07, 24.53], [5.35, 1.58, 24.59], [5.44, 4.2, 23.83], [0.0, 5.03, 6.82], [5.34, 6.25, 6.56], [5.34, 8.86, 6.56], [5.35, 7.55, 8.21], [0.0, 8.8, 8.39], [3.56, 6.3, 8.39], [3.56, 5.04, 10.24], [5.34, 6.3, 10.17], [5.34, 8.82, 10.17], [5.34, 7.56, 11.95], [3.56, 8.82, 11.95], [7.12, 6.3, 11.95], [3.56, 5.04, 13.73], [5.34, 6.3, 13.73], [5.34, 8.82, 13.73], [5.34, 7.56, 15.51], [3.56, 8.82, 15.51], [3.56, 6.3, 15.51], [3.56, 5.04, 17.3], [5.34, 6.3, 17.3], [5.34, 8.82, 17.3], [5.34, 7.56, 19.08], [3.56, 8.82, 19.08], [3.56, 6.3, 19.08], [3.57, 5.05, 20.82], [5.38, 6.52, 20.91], [5.34, 9.0, 21.07], [5.36, 7.56, 22.77], [3.49, 8.61, 23.08], [3.54, 6.15, 22.59], [3.61, 4.97, 24.3], [5.17, 6.58, 24.57], [5.39, 9.18, 24.86], [1.89, 1.09, 39.58], [1.7, 8.48, 39.43], [3.16, 3.63, 39.15], [0.71, 5.21, 39.12], [6.63, 0.24, 38.5], [4.37, 8.48, 38.49], [6.0, 3.12, 38.64], [4.98, 5.69, 38.67], [4.09, 1.3, 38.06], [6.83, 7.53, 38.04], [1.91, 4.37, 37.72], [1.35, 2.31, 37.3], [2.42, 6.55, 37.52], [2.08, 9.58, 37.03], [3.77, 3.95, 36.76], [0.08, 4.95, 36.73], [0.12, 0.55, 36.65], [3.67, 8.18, 36.63], [5.32, 9.56, 36.21], [4.89, 6.55, 35.88], [6.05, 2.33, 35.89], [0.53, 7.54, 35.53], [3.32, 1.44, 35.52], [5.5, 4.44, 35.54], [2.32, 5.74, 34.88], [1.54, 3.22, 34.84], [3.17, 8.68, 34.63], [0.68, 0.22, 34.68], [6.72, 5.31, 33.99], [4.26, 3.63, 34.0], [5.88, 8.27, 33.8], [5.08, 0.7, 33.8], [4.14, 6.44, 33.18], [6.83, 2.51, 33.18], [1.92, 9.52, 33.11], [1.36, 7.39, 32.77], [2.48, 1.57, 32.77], [1.94, 4.48, 32.41], [3.7, 9.0, 31.98], [0.15, 10.03, 31.98], [0.14, 5.72, 31.98], [3.71, 3.22, 31.98], [5.46, 4.49, 31.55], [4.97, 1.58, 31.3], [6.08, 7.45, 31.18], [0.55, 2.45, 30.79], [3.26, 6.46, 30.83], [5.43, 9.55, 30.78], [2.42, 0.72, 30.04], [1.52, 8.3, 30.1], [3.15, 3.64, 29.98], [0.65, 5.23, 30.02], [6.69, 0.15, 29.2], [4.3, 8.49, 29.17], [5.69, 3.03, 29.15], [5.17, 5.75, 29.22], [3.75, 1.5, 27.76], [6.98, 7.54, 28.21], [1.88, 4.39, 28.48], [1.1, 2.39, 28.18], [2.61, 6.43, 28.29], [1.93, 9.55, 27.55], [3.61, 4.12, 27.22], [0.19, 5.01, 27.39], [0.19, 0.65, 27.02], [3.54, 8.09, 27.14], [5.29, 9.47, 27.1], [4.97, 6.51, 26.68], [6.12, 2.47, 26.63], [1.86, 7.38, 26.02], [1.76, 2.93, 25.69], [5.5, 4.44, 26.42]], "largest_force_eV_per_A": 0.077}, "notes_on_the_results": {"warnings": ["The joined cell has rearranged, moving an atom of Al in Mo₃Al₂C by 2.2 Å, and another search could end elsewhere."]}, "run_times": ["structure search with the learned potential PET-MAD and D3 (204 atoms): 801 s on 16 vCPUs (AMD EPYC).", "r²SCAN+rVV10 potentials and edges of a bulk crystal in our DFT code (3 atoms): 7 s on 16 vCPUs (Intel Xeon).", "HSE06 band edges of a bulk crystal in our DFT code (3 atoms): 8 s on 16 vCPUs (Intel Xeon).", "r²SCAN+rVV10 relaxation of a slab in our DFT code, 7 runs (72 to 204 atoms): 82 to 1,366 s each on 16 vCPUs (AMD EPYC, Intel Xeon).", "r²SCAN+rVV10 single point of a slab in our DFT code, 3 runs (204 atoms): 407 to 465 s each on 60 vCPUs (Intel Xeon).", "r²SCAN+rVV10 single point of a slab in our DFT code, 4 runs (72 to 132 atoms): 84 to 642 s each on 16 vCPUs (AMD EPYC, Intel Xeon)."]}